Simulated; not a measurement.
{"material": "F-43m AlP(110) on Ia-3 Gd₂O₃(110)", "family": "junctions of semiconductors and insulators", "design": {"substrate": "Gd2O3", "film": "AlP", "fit": 1}, "method": "One abrupt interface between two stoichiometric slabs in vacuum, at 0 K, with the film strained to the substrate. Indices are on the axes of each space group's standard setting. Each crystal was relaxed beforehand in r²SCAN+rVV10 in VASP. The learned potential PET-MAD ranked its faces and endings, and with D3 chose the arrangement, and but for magnetic metals and some other magnets set the film's thinning and inner displacements and each slab's far face, which DFT holds as they are. r²SCAN+rVV10 in our DFT code (PAW, 480 eV, dipole correction) relaxed up to 6 Å on each side of the interface, and the same atoms of each slab alone, for up to three pairs of endings. The values are those of the pair with the highest work of separation less the cost of its two cuts, which is the potential's less what the bare slabs gain in DFT. Band edges are those of the unstrained bulk crystals in HSE06, plus any spin–orbit shift from r²SCAN in VASP, lined up by the atoms' potentials in each slab's middle, and followed to the interface along any field there.", "check_against_measurements": {"summary": "The valence offsets were compared with published measurements on 103 pairs, whatever face was measured, and the conduction offsets on 40, many of them derived from measured gaps. They were 0.91 and 0.93 eV off (root mean square). Half of the valence offsets were within 0.38 eV, but 19 missed by over 1 eV, and the worst by 3.9 eV. Sorted afterwards, those with a face that is said to be made neutral by a partly filled plane, or with a warning of a field, did no better than predicting no change, and those with a gap of over 6 eV were about 1.2 eV off. The work and the dipole are unchecked. About a fifth of the library was added after this comparison: most of its magnets, ordered alloys and semimetals, every crystal of over 24 atoms, and those with Pr, Nd or a noble gas.", "properties": {"valence offset": {"bar": "missed, with a mean error in a change of 0.92 eV, against a bar of 0.35 and 1.76 for predicting no change", "least_change_taken_as_resolved": "0.95 eV"}, "conduction offset": {"bar": "missed, with a mean error in a change of 0.70 eV, against a bar of 0.35 and 1.42 for predicting no change", "least_change_taken_as_resolved": "0.95 eV"}}}, "known_limit": "Where our DFT code holds a lanthanide's 4f shell in the core, it uses pslibrary's PAW files with an added f projector. That projector was set by agreement with VASP, so a repeat in VASP isn't wholly independent. Our DFT code often warns that a k-mesh, which is shifted off Γ, lacks the crystal's symmetry. For 107 bulk crystals with that warning, the HSE06 gaps were within 0.1 eV of VASP's. Its effect on the slabs is untested.", "warnings": ["The 4f electrons of Gd are held in the core, as for a trivalent atom, by pslibrary's PAW files with an added f projector that was set by agreement with VASP.", "Only those faces of Gd₂O₃ that have small cells were tried, so it may have one of lower energy.", "Nothing tests how far the two crystals would react in time, or whether this interface could be grown. Other faces, endings or oxygen contents can give very different values."], "substrate": {"formula": "Gd2O3", "space_group": "Ia-3", "lattice_lengths_A": [10.717, 10.717, 10.717], "face": "(110)", "cells_in_the_ending": 1, "outer_planes_before_relaxing": "Gd₃O₃, GdO₃ at 0.4 Å, GdO₃ at 1.9 Å, Gd₃O₂ at 2.2 Å", "on_the_relaxed_bare_face": "each element's outermost atom lies at a depth of 0.0 Å for O and 0.0 Å for Gd", "hse06_gap_eV": 5.39, "r2scan_rvv10_gap_without_spin_orbit_coupling_eV": 4.34, "spin_orbit_coupling_included": true, "bare_ionisation_energy_eV": 5.69, "bare_electron_affinity_eV": 0.3}, "film": {"formula": "AlP", "space_group": "F-43m", "lattice_lengths_A": [5.464, 5.464, 5.464], "face": "(110)", "cells_in_the_ending": 1, "outer_planes_before_relaxing": "AlP, AlP at 1.9 Å", "on_the_relaxed_bare_face": "each element's outermost atom lies at a depth of 0.0 Å for P and 0.6 Å for Al", "note": "The lattice lengths are the unstrained crystal's, and the bare levels the strained film's.", "hse06_gap_eV": 2.27, "r2scan_rvv10_gap_without_spin_orbit_coupling_eV": 1.86, "spin_orbit_coupling_included": false, "bare_ionisation_energy_eV": 6.17, "bare_electron_affinity_eV": 3.91}, "fit": "4 cells of AlP(110) on 1 of Gd₂O₃(110), with [1-11] along [1-1-1], in 81.2 Å² and 180 atoms; the film is strained by −1.9% and −1.9% in the plane and +1.3% along its normal", "values": {"valence_offset_eV": 2.76, "conduction_offset_eV": -0.37, "work_of_separation_J_per_m2": 2.12, "shortest_distance_across_A": 1.78, "interface_dipole_eV": 3.24, "alignment": "straddling (type I), with the lower conduction edge in AlP and the higher valence edge in AlP"}, "standard_errors": {}, "definitions": {"valence_offset_eV": "The film's valence edge less the substrate's.", "conduction_offset_eV": "The film's conduction edge less the substrate's.", "work_of_separation_J_per_m2": "The energy to part the interface into two relaxed slabs, with the film still strained.", "shortest_distance_across_A": "The shortest distance between an atom of the substrate and one of the film.", "interface_dipole_eV": "How far joining raises the film's levels against the substrate's, from where a common vacuum level puts them."}, "search": ["the learned potential PET-MAD, with D3's dispersion, relaxed 32 placings of 2 pairs of endings, and has a work of separation of 2.14 J/m² for this one", "Gd₂O₃ ends, before relaxing and in one cell of its face, in Gd₃O₃, GdO₃ at 0.4 Å, GdO₃ at 1.9 Å, Gd₃O₂ at 2.2 Å", "AlP ends, before relaxing and in one cell of its face, in AlP, AlP at 1.9 Å", "the potential has no spin, and was given Y in place of Gd"], "other_endings": ["in the same DFT with Gd₂O₃ ending in GdO₃, Gd₃O₂ at 0.4 Å, O at 0.6 Å, Gd₃O₃ at 2.1 Å, which ranks 0.20 J/m² behind: valence offset +2.27 eV, conduction offset −0.85 eV, dipole +2.55 eV and work of separation 1.92 J/m², with a bare ionisation energy of 5.90 eV for Gd₂O₃ and Al–O nearest across (its joined cell's furthest atom, of Al, moved 0.67 Å)"], "bonding": "shortest distance across 1.78 Å (Al–O, the film's atom first); contacts within 1.17 times their covalent radii and 0.7 Å of both atoms' shortest: Al–O 4.9 per nm² at 1.78–1.85 Å, P–Gd 4.9 per nm² at 2.72–2.88 Å", "structure": {"cell_A": [[9.281, 0.0, 0.0], [-3.094, 8.75, 0.0], [0.0, 0.0, 50.4]], "symbols": "O Gd O O Gd Gd O O Gd O Gd O O O Gd Gd O O O Gd O Gd O O Gd Gd O O Gd O Gd O O O Gd Gd O O O Gd O Gd O O Gd Gd O O Gd O Gd O O O Gd Gd O O O Gd O Gd O O Gd Gd O O Gd O Gd O O O Gd Gd O O O Gd O Gd O O Gd Gd O O Gd O Gd O O O Gd Gd O O O Gd Al P Al P Al P Al P Al P Al P Al P Al P Al P Al P Al P Al P Al P Al P Al P Al P Al P Al P Al P Al P Al P Al P Al P Al P Al P Al P Al P Al P Al P Al P Al P Al P Al P Al P Al P Al P Al P Al P Al P Al P", "substrate_atoms": 100, "positions_from_the_learned_potential_A": [[0.88, 4.3, 6.84], [4.34, 0.21, 7.04], [3.85, 2.33, 6.91], [6.72, 5.98, 7.08], [1.56, 2.26, 7.22], [4.66, 6.6, 7.23], [2.48, 7.08, 7.12], [-0.64, 2.02, 7.42], [-1.24, 4.23, 7.38], [2.29, 0.02, 7.44], [1.75, 5.41, 8.54], [5.31, 7.93, 8.75], [5.32, 0.85, 8.83], [4.09, 5.29, 8.82], [4.47, 3.04, 8.92], [-1.75, 7.35, 8.83], [6.68, 3.42, 9.05], [2.13, 3.16, 9.12], [-0.47, 5.47, 9.06], [7.56, 1.28, 9.15], [-0.74, 8.64, 10.46], [4.43, 6.73, 10.59], [2.1, 6.54, 10.54], [-0.47, 2.34, 10.72], [-1.54, 4.38, 10.8], [4.63, 0.0, 10.81], [6.66, 6.42, 10.86], [4.1, 2.22, 11.04], [1.75, 2.04, 11.03], [6.93, 0.08, 11.12], [-1.35, 7.52, 12.4], [6.68, 3.27, 12.47], [4.1, 5.64, 12.49], [-0.49, 5.32, 12.57], [1.74, 5.74, 12.64], [7.93, 1.37, 12.64], [2.08, 3.5, 12.71], [0.86, 7.94, 12.79], [0.86, 0.82, 12.81], [4.45, 3.42, 12.88], [3.95, 8.74, 14.21], [7.54, 4.51, 14.3], [-2.35, 6.8, 14.31], [3.83, 1.87, 14.44], [4.64, 6.56, 14.53], [1.55, 2.19, 14.53], [-0.74, 2.5, 14.63], [2.35, 6.32, 14.76], [1.74, 8.61, 14.77], [5.33, 4.38, 14.85], [7.93, 0.96, 16.19], [2.24, 3.55, 16.26], [-0.86, 5.19, 16.27], [1.01, 0.88, 16.36], [-1.74, 7.38, 16.43], [4.45, 3.01, 16.43], [0.49, 7.81, 16.5], [5.18, 7.49, 16.58], [5.7, 1.11, 16.59], [1.35, 5.61, 16.67], [5.45, 4.3, 18.0], [1.35, 2.32, 18.08], [8.27, 2.14, 18.1], [2.6, 6.7, 18.23], [4.64, 0.0, 18.32], [-1.55, 4.38, 18.32], [3.58, 2.05, 18.42], [-2.08, 6.61, 18.55], [4.83, 6.43, 18.56], [0.74, 4.45, 18.64], [4.83, 3.14, 19.97], [0.46, 7.67, 20.04], [1.01, 1.26, 20.03], [5.69, 0.94, 20.16], [7.91, 1.35, 20.13], [1.73, 5.75, 20.15], [5.18, 7.88, 20.25], [7.08, 3.55, 20.3], [3.94, 5.21, 20.3], [-1.78, 7.81, 20.38], [0.83, 4.35, 21.78], [4.36, 0.13, 21.82], [3.74, 2.32, 21.8], [6.87, 6.26, 21.99], [1.52, 2.16, 22.06], [4.56, 6.53, 22.02], [2.31, 6.96, 22.12], [8.62, 1.76, 22.24], [-1.41, 4.23, 22.23], [-0.94, 8.69, 22.38], [1.74, 5.32, 23.61], [5.24, 7.76, 24.13], [5.17, 0.81, 24.08], [3.83, 5.0, 23.24], [4.43, 3.08, 23.85], [-1.82, 7.36, 23.83], [6.46, 3.02, 23.21], [2.09, 3.11, 24.19], [-0.65, 5.48, 24.24], [7.39, 1.2, 23.91], [-1.59, 7.71, 42.93], [-0.69, 5.7, 43.56], [-1.35, 4.77, 41.49], [2.5, 0.37, 41.38], [-1.36, 8.03, 39.42], [-0.61, 5.82, 39.47], [-1.35, 4.76, 37.5], [2.5, 0.37, 37.5], [-1.35, 8.05, 35.54], [-0.59, 5.84, 35.54], [-1.35, 4.76, 33.58], [2.5, 0.37, 33.58], [-1.35, 8.05, 31.63], [-0.59, 5.84, 31.63], [-1.35, 4.76, 29.67], [2.51, 0.38, 29.7], [-1.37, 8.04, 27.78], [-0.56, 5.85, 27.76], [-1.27, 4.76, 25.79], [2.4, 0.28, 25.81], [1.5, 5.52, 42.93], [2.4, 3.52, 43.56], [1.75, 2.58, 41.49], [2.5, 6.93, 41.38], [1.73, 5.84, 39.42], [2.49, 3.63, 39.47], [1.74, 2.58, 37.5], [2.5, 6.93, 37.5], [1.74, 5.86, 35.54], [2.5, 3.65, 35.54], [1.74, 2.58, 33.58], [2.5, 6.93, 33.58], [1.74, 5.86, 31.63], [2.5, 3.65, 31.63], [1.76, 2.58, 29.65], [2.51, 6.95, 29.71], [1.77, 5.84, 27.8], [2.54, 3.63, 27.68], [1.66, 2.47, 25.79], [2.45, 6.84, 25.84], [7.69, 1.15, 42.93], [5.5, 7.89, 43.56], [4.84, 6.96, 41.49], [-0.59, 2.55, 41.38], [7.92, 1.47, 39.42], [5.58, 8.0, 39.47], [4.84, 6.95, 37.5], [-0.59, 2.56, 37.5], [7.93, 1.48, 35.54], [5.6, 8.02, 35.54], [4.84, 6.95, 33.58], [-0.59, 2.56, 33.58], [7.93, 1.48, 31.63], [5.6, 8.02, 31.63], [4.84, 6.95, 29.65], [-0.59, 2.56, 29.7], [7.89, 1.47, 27.79], [5.57, 8.03, 27.68], [4.75, 6.93, 25.71], [-0.62, 2.55, 25.88], [4.6, 3.34, 42.93], [5.5, 1.33, 43.56], [4.84, 0.39, 41.49], [5.6, 4.74, 41.38], [4.83, 3.66, 39.42], [5.58, 1.44, 39.47], [4.84, 0.39, 37.5], [5.6, 4.74, 37.5], [4.84, 3.67, 35.54], [5.6, 1.46, 35.54], [4.84, 0.39, 33.58], [5.6, 4.74, 33.58], [4.84, 3.67, 31.63], [5.6, 1.46, 31.63], [4.84, 0.41, 29.63], [5.6, 4.74, 29.7], [4.89, 3.72, 27.7], [5.55, 1.46, 27.61], [4.7, 0.2, 25.71], [5.69, 4.81, 25.8]], "relaxed_positions_A": [[0.88, 4.3, 6.84], [4.34, 0.21, 7.04], [3.85, 2.33, 6.91], [6.72, 5.98, 7.08], [1.56, 2.26, 7.22], [4.66, 6.6, 7.23], [2.48, 7.08, 7.12], [-0.64, 2.02, 7.42], [-1.24, 4.23, 7.38], [2.29, 0.02, 7.44], [1.75, 5.41, 8.54], [5.31, 7.93, 8.75], [5.32, 0.85, 8.83], [4.09, 5.29, 8.82], [4.47, 3.04, 8.92], [-1.75, 7.35, 8.83], [6.68, 3.42, 9.05], [2.13, 3.16, 9.12], [-0.47, 5.47, 9.06], [7.56, 1.28, 9.15], [-0.74, 8.64, 10.46], [4.43, 6.73, 10.59], [2.1, 6.54, 10.54], [-0.47, 2.34, 10.72], [-1.54, 4.38, 10.8], [4.63, 0.0, 10.81], [6.66, 6.42, 10.86], [4.1, 2.22, 11.04], [1.75, 2.04, 11.03], [6.93, 0.08, 11.12], [-1.35, 7.52, 12.4], [6.68, 3.27, 12.47], [4.1, 5.64, 12.49], [-0.49, 5.32, 12.57], [1.74, 5.74, 12.64], [7.93, 1.37, 12.64], [2.08, 3.5, 12.71], [0.86, 7.94, 12.79], [0.86, 0.82, 12.81], [4.45, 3.42, 12.88], [3.95, 8.74, 14.21], [7.54, 4.51, 14.3], [-2.35, 6.8, 14.31], [3.83, 1.87, 14.44], [4.64, 6.56, 14.53], [1.55, 2.19, 14.53], [-0.74, 2.5, 14.63], [2.35, 6.32, 14.76], [1.74, 8.61, 14.77], [5.33, 4.38, 14.85], [7.93, 0.96, 16.19], [2.24, 3.55, 16.26], [-0.86, 5.19, 16.27], [1.01, 0.88, 16.36], [-1.74, 7.38, 16.43], [4.45, 3.01, 16.43], [0.49, 7.81, 16.5], [5.18, 7.49, 16.58], [5.7, 1.11, 16.59], [1.35, 5.61, 16.67], [5.45, 4.3, 18.0], [1.35, 2.32, 18.08], [8.27, 2.14, 18.1], [2.6, 6.7, 18.23], [4.64, 0.0, 18.32], [-1.55, 4.38, 18.32], [3.58, 2.05, 18.42], [-2.08, 6.61, 18.55], [4.83, 6.43, 18.56], [0.74, 4.45, 18.64], [4.83, 3.14, 20.04], [0.47, 7.67, 20.08], [1.02, 1.27, 20.08], [5.68, 0.94, 20.19], [7.91, 1.35, 20.19], [1.73, 5.75, 20.21], [5.17, 7.87, 20.26], [7.08, 3.56, 20.34], [3.93, 5.22, 20.35], [-1.77, 7.8, 20.44], [0.81, 4.35, 21.83], [4.37, 0.15, 21.91], [3.73, 2.34, 21.87], [6.88, 6.26, 22.06], [1.51, 2.16, 22.15], [4.56, 6.54, 22.1], [2.31, 6.94, 22.19], [8.59, 1.72, 22.33], [-1.44, 4.22, 22.32], [-0.93, 8.68, 22.46], [1.72, 5.33, 23.71], [5.23, 7.72, 24.24], [5.12, 0.76, 24.19], [3.82, 4.97, 23.3], [4.4, 3.06, 24.03], [-1.82, 7.36, 23.97], [6.4, 2.95, 23.23], [2.03, 3.11, 24.29], [-0.67, 5.45, 24.34], [7.37, 1.14, 24.03], [-1.6, 7.71, 43.08], [-0.7, 5.7, 43.71], [-1.36, 4.77, 41.64], [2.49, 0.37, 41.53], [-1.37, 8.03, 39.58], [-0.62, 5.81, 39.62], [-1.36, 4.76, 37.65], [2.49, 0.37, 37.65], [-1.36, 8.04, 35.69], [-0.6, 5.83, 35.69], [-1.36, 4.76, 33.73], [2.49, 0.37, 33.73], [-1.36, 8.04, 31.78], [-0.6, 5.83, 31.78], [-1.36, 4.76, 29.82], [2.49, 0.37, 29.84], [-1.39, 8.05, 27.92], [-0.57, 5.85, 27.88], [-1.27, 4.75, 25.91], [2.38, 0.3, 25.93], [1.49, 5.52, 43.08], [2.39, 3.52, 43.71], [1.73, 2.58, 41.64], [2.49, 6.93, 41.53], [1.72, 5.84, 39.58], [2.48, 3.63, 39.62], [1.73, 2.57, 37.65], [2.49, 6.93, 37.65], [1.73, 5.86, 35.69], [2.49, 3.65, 35.69], [1.73, 2.57, 33.73], [2.49, 6.93, 33.73], [1.73, 5.86, 31.78], [2.49, 3.65, 31.78], [1.75, 2.58, 29.79], [2.51, 6.95, 29.85], [1.76, 5.84, 27.94], [2.52, 3.63, 27.8], [1.62, 2.48, 25.9], [2.44, 6.83, 25.97], [7.68, 1.15, 43.08], [5.49, 7.89, 43.71], [4.83, 6.95, 41.64], [-0.6, 2.55, 41.53], [7.91, 1.47, 39.58], [5.57, 8.0, 39.62], [4.82, 6.95, 37.65], [-0.6, 2.55, 37.65], [7.92, 1.48, 35.69], [5.58, 8.02, 35.69], [4.82, 6.95, 33.73], [-0.6, 2.55, 33.73], [7.92, 1.48, 31.78], [5.58, 8.02, 31.78], [4.84, 6.96, 29.8], [-0.6, 2.56, 29.84], [7.87, 1.46, 27.93], [5.55, 8.01, 27.8], [4.74, 6.92, 25.83], [-0.66, 2.53, 26.0], [4.58, 3.33, 43.08], [5.49, 1.33, 43.71], [4.83, 0.39, 41.64], [5.58, 4.74, 41.53], [4.82, 3.65, 39.58], [5.57, 1.44, 39.62], [4.82, 0.39, 37.65], [5.58, 4.74, 37.65], [4.82, 3.67, 35.69], [5.58, 1.46, 35.69], [4.82, 0.39, 33.73], [5.58, 4.74, 33.73], [4.82, 3.67, 31.78], [5.58, 1.46, 31.78], [4.83, 0.42, 29.77], [5.58, 4.74, 29.83], [4.89, 3.72, 27.84], [5.53, 1.45, 27.72], [4.67, 0.18, 25.83], [5.69, 4.81, 25.92]], "largest_force_eV_per_A": 0.073}, "run_times": ["structure search with the learned potential PET-MAD and D3 (180 atoms): 380 s on 16 vCPUs (AMD EPYC).", "r²SCAN+rVV10 potentials and edges of a bulk crystal in our DFT code (40 atoms): 15 s on 16 vCPUs (AMD EPYC).", "HSE06 band edges of a bulk crystal in our DFT code (40 atoms): 206 s on 60 vCPUs (AMD EPYC).", "r²SCAN+rVV10 potentials and edges of a bulk crystal in our DFT code (2 atoms): 12 s on 16 vCPUs (AMD EPYC).", "HSE06 band edges of a bulk crystal in our DFT code (2 atoms): 4 s on 16 vCPUs (AMD EPYC).", "r²SCAN+rVV10 relaxation of a slab in our DFT code, 4 runs (100 to 180 atoms): 171 to 2,805 s each on 16 vCPUs (AMD EPYC, Intel Xeon).", "r²SCAN+rVV10 single point of a slab in our DFT code, 4 runs (100 to 180 atoms): 217 to 3,153 s each on 16 vCPUs (AMD EPYC, Intel Xeon).", "r²SCAN+rVV10 relaxation of a slab in our DFT code (80 atoms): 84 s on 16 vCPUs (Intel Xeon).", "r²SCAN+rVV10 single point of a slab in our DFT code (80 atoms): 54 s on 16 vCPUs (Intel Xeon)."]}